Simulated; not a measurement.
{"property": "how strain changes a point defect's energies", "host": "zinc-blende ZnS", "formula": "ZnS", "defect": "Cu on a site of Zn", "symbol": "Cu_Zn", "method": "Plane-wave PAW DFT, in a supercell of 256 sites with one k-point away from Γ, Gaussian smearing of 0.01 eV and no symmetry, at 0 K and without vibrations, dispersion or spin–orbit coupling. Each charge starts from its own lowest site, structure and spin, which a search of many sites, rebonded shapes and random moves had found in r²SCAN and HSE06, without strain. HSE06 relaxed the atoms to 0.005 eV/Å without strain, and to 0.01 at each strain of the series. DD-r²SCAN and r²SCAN each moved the atoms again, without strain. Each method has its own lattice and elastic constants, and its cutoff's middle is 390 eV in HSE06, 450 eV in DD-r²SCAN and 450 eV in r²SCAN. DD-r²SCAN is a dielectric-dependent global hybrid on r²SCAN, whose 18.4% of exact exchange is the inverse of r²SCAN's optical permittivity. G₀W₀ gives only the slope of the host's gap, on r²SCAN's orbitals and lattice and among 6×6×6 k-points. Each relaxed cell was searched for lower electronic states, with an open shell's net spin held. A strained one starts from the unstrained structure and magnetic order, so another form may come lower under strain. Dipoles come from the stress less the perfect supercell's, averaged over the defect's own symmetry. Charged formation energies have Kumagai and Oba's correction, with r²SCAN's static permittivity and its slope in the strain. Their dipoles take the band edge's own slope, in place of the program's estimated offset.", "known_error": "Against measurements, and as a share of their mean size, HSE06 missed the volumes of 12 dopants in Si, Ge, GaAs and diamond by 20% on average, the pressure shifts of 16 levels in Si, Ge, GaAs and InP by 19%, and the traceless dipoles of 6 defects in Si and diamond by 26%, with every clear sign right. Most of those levels' shifts are largely the band's own. No other host was checked, and so no oxide or nitride.", "definitions": "Strain and stress are positive in tension. The conventional cell's a lies along x and its b in the plane of x and y, and tensors are listed as xx, yy, zz, yz, xz and xy. The elastic dipole is minus the formation energy's slope in the strain, with the atoms' chemical potentials fixed. The relaxation volume is that energy's slope in the pressure, where 1 Å³ is 6.24 meV/GPa. It's the crystal's change of volume at a fixed number of sites. An atom's listed neighbours are only its nearest, and may leave out bonds that are over about a tenth longer. A charged defect's values depend on where its electrons go, and have the Fermi level tied to the valence band's top unless they name the conduction band. Where a strain splits either edge, dipoles and slopes take its mean, while the series takes the highest valence state and the lowest conduction one. Under biaxial strain the crystal is a film on the named plane with a free face, and under uniaxial stress a bar along the named direction with free sides, both by linear elasticity. Slopes are for the printed orientation under each equivalent plane or direction. The series takes at each sign the one that lowers the energy most, as if the defect could turn. Each charge is oriented and turned by itself, so the difference of two charges' printed slopes needn't be a level's.", "notes": [], "host_crystal": {"space_group": "F-43m", "a_b_c_Å": {"HSE06": [5.425, 5.425, 5.425], "DD-r²SCAN": [5.393, 5.393, 5.393], "r²SCAN": [5.39, 5.39, 5.39]}, "volume_per_atom_Å3": {"HSE06": 19.96, "DD-r²SCAN": 19.61, "r²SCAN": 19.58}, "bulk_modulus_GPa": {"HSE06": 75, "DD-r²SCAN": 80, "r²SCAN": 79}, "elastic_constants_in_HSE06_GPa": {"C11": 103, "C12": 61, "C44": 48}, "band_gap_eV": {"HSE06": 3.28, "DD-r²SCAN": 3.93, "r²SCAN": 2.71}, "gap_under_pressure_meV_per_GPa": {"HSE06": 63.2, "DD-r²SCAN": 61.6, "r²SCAN": 58.5, "G₀W₀": 63.8}, "dipole_to_add_per_unit_charge_for_the_conduction_band_in_HSE06_eV": [4.7, 4.7, 4.7, 0.0, 0.0, 0.0]}, "states": [{"charge": 0, "net_spin_μB": 1, "structure_in_HSE06": {"point_group_within_0.04_Å": "-42m", "in_words": "One Cu has 4 S at 2.32 Å, and lies on a site of Zn, which in the perfect crystal has 4 neighbours at a mean 2.35 Å. The largest moments, in μB, are 0.58 on Cu.", "nearest_atoms_Å": ["Cu 0.00 0.00 0.00", "S 1.37 1.37 1.28", "S 1.37 -1.37 -1.28", "S -1.37 1.37 -1.28", "S -1.37 -1.37 1.28"]}, "Bader_charges_and_volumes_in_HSE06": "Cu +0.79 e and 13.4 Å³; the perfect host's S -0.98 e and 26.7 Å³; the perfect host's Zn +0.98 e and 13.2 Å³", "elastic_dipole_eV": {"HSE06": [-0.2, -0.2, -3.3, 0.0, 0.0, 0.0], "DD-r²SCAN": [-0.2, -0.2, -3.3, 0.0, 0.0, 0.0], "r²SCAN": [-0.7, -0.7, -3.8, 0.0, 0.0, 0.0]}, "relaxation_volume_Å3": {"HSE06": -2.6, "DD-r²SCAN": -2.5, "r²SCAN": -3.6}, "slopes_of_the_formation_energy": {"meV_per_%_of_biaxial_strain": {"(0 0 1)": {"HSE06": -35, "DD-r²SCAN": -36, "r²SCAN": -31}, "(0 1 0), (1 0 0)": {"HSE06": 32, "DD-r²SCAN": 33, "r²SCAN": 37}}, "meV_per_%_of_strain_under_uniaxial_stress": {"[1 1 0], [1 -1 0]": {"HSE06": -18, "DD-r²SCAN": -18, "r²SCAN": -16}, "[1 0 -1], [0 1 1], [0 1 -1], [1 0 1]": {"HSE06": 16, "DD-r²SCAN": 17, "r²SCAN": 19}}}}, {"charge": -1, "net_spin_μB": 0, "structure_in_HSE06": {"point_group_within_0.04_Å": "-43m", "in_words": "One Cu has 4 S at 2.33 Å, and lies on a site of Zn, which in the perfect crystal has 4 neighbours at a mean 2.35 Å.", "nearest_atoms_Å": ["Cu 0.00 0.00 0.00", "S 1.35 -1.35 -1.35", "S -1.35 1.35 -1.35", "S -1.35 -1.35 1.35", "S 1.35 1.35 1.35"]}, "Bader_charges_and_volumes_in_HSE06": "Cu +0.48 e and 14.5 Å³", "elastic_dipole_eV": {"HSE06": [-1.9, -1.9, -1.9, 0.0, 0.0, 0.0], "DD-r²SCAN": [-2.2, -2.2, -2.2, 0.0, 0.0, 0.0], "r²SCAN": [-2.5, -2.5, -2.5, 0.0, 0.0, 0.0]}, "relaxation_volume_Å3": {"HSE06": -4.0, "DD-r²SCAN": -4.3, "r²SCAN": -5.1}, "relaxation_volume_with_the_Fermi_level_at_the_conduction_band_Å3": {"HSE06": -14.1, "DD-r²SCAN": -14.2, "r²SCAN": -14.5}, "slopes_of_the_formation_energy": {"meV_per_%_of_biaxial_strain": {"(0 0 1), (0 1 0), (1 0 0)": {"HSE06": 16, "DD-r²SCAN": 17, "r²SCAN": 20}}, "meV_per_%_of_strain_under_uniaxial_stress": {"[1 1 0], [1 -1 0], [1 0 -1], [0 1 1], [0 1 -1], [1 0 1]": {"HSE06": 8, "DD-r²SCAN": 9, "r²SCAN": 10}}}}], "levels": [{"transition": "(0/-1)", "above_the_valence_band_eV": {"HSE06": 1.07, "DD-r²SCAN": 1.35, "r²SCAN": 0.72}, "growth_of_its_distance_from_the_valence_band_meV_per_GPa": {"HSE06": -9, "DD-r²SCAN": -12, "r²SCAN": -10}, "growth_of_its_distance_from_the_conduction_band_meV_per_GPa": {"HSE06": 72, "DD-r²SCAN": 73, "r²SCAN": 68}}], "agreement_of_the_methods": "Each of the defect's volumes and slopes has 3 methods. Of the 11 that aren't close to zero, they agree on every sign, and their range is a median 13% of the largest size. They agree on the order of the charges' volumes.", "series_in_HSE06": {"hydrostatic_pressure": {"volume_change_%": [-1.5, 0.0, 1.5], "pressure_GPa": [1.16, 0.0, -1.09], "band_gap_eV": [3.355, 3.284, 3.213], "charge_0": {"change_in_formation_energy_meV": [-19, 0, 18], "mean_distance_from_Cu_to_its_4_nearest_S_Å": [2.306, 2.317, 2.329]}, "charge_-1": {"change_in_formation_energy_meV": [-30, 0, 26], "mean_distance_from_Cu_to_its_4_nearest_S_Å": [2.317, 2.331, 2.346]}, "(0/-1)_above_the_valence_band_eV": [1.06, 1.07, 1.079]}, "biaxial_strain_on_(0 0 1)_unless_another_is_named": {"strain_%": [-2.0, -1.0, 0.0, 1.0, 2.0], "stress_GPa": [-1.97, -0.95, 0.0, 0.9, 1.75], "volume_change_per_unit_strain": 0.82, "band_gap_eV": [3.3, 3.295, 3.284, 3.194, 3.108], "rise_of_the_valence_top_beyond_its_mean_slope_meV": [58, 27, 0, 50, 95], "what_spin–orbit_coupling_would_add_to_that_rise_meV": [-1, -1, 0, -14, -19], "charge_0": {"plane": ["(0 1 0)", "(0 1 0)", null, "(0 0 1)", "(0 0 1)"], "change_in_formation_energy_meV": [-69, -33, 0, -34, -66], "mean_distance_from_Cu_to_its_4_nearest_S_Å": [2.303, 2.31, 2.317, 2.323, 2.329]}, "charge_-1": {"change_in_formation_energy_meV": [-93, -44, 0, -36, -67], "mean_distance_from_Cu_to_its_4_nearest_S_Å": [2.316, 2.323, 2.331, 2.34, 2.348]}, "(0/-1)_above_the_valence_band_eV": [1.046, 1.06, 1.07, 1.069, 1.07]}, "uniaxial_stress_along_[1 1 0]_unless_another_is_named": {"strain_%": [-1.0, 0.0, 1.0], "stress_GPa": [-0.96, 0.0, 0.93], "volume_change_per_unit_strain": 0.42, "band_gap_eV": [3.26, 3.284, 3.237], "rise_of_the_valence_top_beyond_its_mean_slope_meV": [42, 0, 25], "what_spin–orbit_coupling_would_add_to_that_rise_meV": [-13, 0, -5], "charge_0": {"direction": ["[1 0 -1]", null, "[1 1 0]"], "change_in_formation_energy_meV": [-23, 0, -17], "mean_distance_from_Cu_to_its_4_nearest_S_Å": [2.314, 2.317, 2.32]}, "charge_-1": {"change_in_formation_energy_meV": [-50, 0, -18], "mean_distance_from_Cu_to_its_4_nearest_S_Å": [2.327, 2.331, 2.335]}, "(0/-1)_above_the_valence_band_eV": [1.043, 1.07, 1.07]}}, "run_times": ["HSE06 relaxation and search for lower states of the perfect supercell, in the DFT code (256 atoms): 50 s on one H200.", "HSE06 relaxation and search for lower states, in the DFT code, 2 runs (256 atoms): 63 to 112 s each on one H100.", "HSE06 relaxations and searches for lower states under strain of the perfect supercell, in the DFT code, 5 runs (256 atoms): 87 to 180 s each on one H200.", "HSE06 relaxations and searches for lower states under strain, in the DFT code, 2 runs (256 atoms): 417 to 597 s each on one H200.", "DD-r²SCAN relaxation and search for lower states of the perfect supercell, in the DFT code (256 atoms): 86 s on one H200.", "DD-r²SCAN relaxation and search for lower states, in the DFT code, 2 runs (256 atoms): 87 to 129 s each on one H200.", "r²SCAN relaxation and search for lower states of the perfect supercell, in the DFT code (256 atoms): 191 s on 32 vCPUs (AMD EPYC).", "r²SCAN relaxation and search for lower states, in the DFT code, 2 runs (256 atoms): 214 to 459 s each on 32 vCPUs (AMD EPYC, Intel Xeon)."]}